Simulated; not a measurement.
{"formula": "Hf5ZnIn3", "space_group": "P6_3/mcm", "property": "Bader charges", "method": {"name": "r²SCAN, with Bader's analysis of the density", "program": "our DFT code", "known_error": "In our tests on over 100 crystals, our DFT code's and VASP's mean charges of an element differed by 0.01 e in the median, and by about 0.3 e at most, in perchlorates, where our DFT code's match a calculation with all the electrons."}, "notes": ["Sites are numbered by element in the order of the structure's list, and are given only where an element's atoms differ by 0.05 e or more.", "A Bader charge is not an oxidation state: in a salt it's usually smaller, and in an alloy it also counts how the atoms share the space.", "Our own script averages the atoms' charges, and gives any maximum of the density on a bond between two like atoms of a non-metal or metalloid to those atoms.", "Electrons between the atoms, as in an electride, count as an atom's unless the density has a maximum there.", "The values leave out spin–orbit coupling."], "caution": "The crystal's structure or ground state is in some doubt; see the notes after the results.", "structure": {"cell": {"a": 8.59, "c": 5.876}, "sites": [["Hf", "4d", "1/3", "2/3", 0], ["Hf", "6g", 0.2693, 0, 0.25], ["Zn", "2b", 0, 0, 0], ["In", "6g", 0.6173, 0, 0.25]], "relaxed_in": "r²SCAN", "starting_structure": "a guess, made by putting other elements into another crystal's structure, and relaxing or resizing it with learned potentials"}, "values": {"mean_charges_e": {"Hf": 1.06, "Zn": -1.1, "In": -1.4}, "charges_of_unlike_sites_e": {"Hf1": 0.85, "Hf2": 1.2}, "mean_basin_volumes_Å3": {"Hf": 17.7, "Zn": 19.4, "In": 26.7}}, "ground_state": {"method": "r²SCAN", "program": "our DFT code", "energy_above_hull_meV_per_atom": 4, "magnetic_order": "antiferromagnetic"}, "notes_on_the_results": {"notes": ["The remaining notes are on the crystal's structure and ground state.", "Only some starts reach its moments, and DFT often gives such a metal moments that the real one lacks, so this one's may not be real."]}, "run_times": {"this_property": ["Our DFT code, r²SCAN single point with Bader charges, 2 runs (36 atoms, 180 k-points, spin-polarised): 9.9 to 15 min each on 16 vCPUs (Intel Xeon)."]}}